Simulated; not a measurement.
{"formula": "Ge2(BF4)F3", "space_group": "Pnma", "property": "orbital make-up of the electronic states", "method": {"name": "r²SCAN+rVV10, with Löwdin's projections of the states", "program": "our DFT code", "known_error": "In our tests on 61 crystals, our DFT code and VASP agreed within 0.05 eV on a centre and 1 point on a share nine times in ten, but another choice of orbitals often changes a share by 10 to 60% of itself, and typically moves a centre by 0.1 eV, or by 0.3 for an early metal's d and 0.7 for a metal's p."}, "notes": ["Our DFT code projects the states on free atoms' orbitals, made orthogonal by Löwdin's method, and our own script averages over energy, so counts and shares are approximate.", "A shell's centre is the mean energy of the middle 80% of its filled states, over all its element's atoms, and its marks are the means around their 10% and 90% points. Its count includes its share of the bonds, so a formally empty shell has one too.", "What a shell has below the lowest energy that is counted, as in the 2s bands of N, O and F, is left out, so its count can be short.", "Energies are from the valence-band top, and states are counted down to −12 eV, or −17 for Ge 4s. A shell may have gaps between its marks, so its centre is a mean and needn't be a level. Weight in a distant band can pull a mark far out, and the centre too.", "The shares of the highest filled and the lowest empty state are means over any states that are degenerate with them. Those within 0.3 eV can differ, since a flatter band nearby can outweigh that state.", "The rest of the states lies in shells that aren't named, such as most elements' outer s, or in no orbital, as between the atoms.", "The remaining notes are on the crystal's structure and ground state.", "The gap of a halide in r²SCAN+rVV10 is typically 25 to 35% too narrow, by our tests."], "structure": {"cell": {"a": 7.919, "b": 5.096, "c": 13.314}, "sites": [["Ge", "4c", 0.0143, 0.25, 0.1793], ["Ge", "4c", 0.2754, 0.25, 0.9454], ["B", "4c", 0.1858, 0.25, 0.6283], ["F", "4c", 0.0835, 0.25, 0.0342], ["F", "4c", 0.2129, 0.25, 0.5236], ["F", "4c", 0.343, 0.25, 0.6772], ["F", "8d", 0.096, 0.0238, 0.6535], ["F", "8d", 0.1575, -0.0003, 0.86]], "relaxed_in": "r²SCAN+rVV10", "starting_structure": "a guess, made by putting other elements into another crystal's structure, and relaxing or resizing it with learned potentials"}, "values": {"filled_shells": {"Ge 4s": {"electrons_per_atom": 1.7, "centre_eV": -3.45, "lower_mark_eV": -8.8, "upper_mark_eV": -0.2}, "Ge 4p": {"electrons_per_atom": 0.9, "centre_eV": -3.4, "lower_mark_eV": -6.6, "upper_mark_eV": -0.2}, "B 2p": {"electrons_per_atom": 0.8, "centre_eV": -5.84, "lower_mark_eV": -6.1, "upper_mark_eV": -4.8}, "F 2p": {"electrons_per_atom": 5.5, "centre_eV": -3.83, "lower_mark_eV": -6.7, "upper_mark_eV": -2.0}}, "shares_within_0.3_eV_of_the_valence_band_top_percent": {"Ge 4s": 44, "F 2p": 32, "Ge 4p": 22, "the rest": 1}, "shares_within_0.3_eV_of_the_conduction_band_bottom_percent": {"Ge 4p": 81, "F 2p": 5, "Ge 4s": 1, "the rest": 12}, "shares_of_the_highest_filled_state_percent": {"Ge 4s": 43, "F 2p": 30, "Ge 4p": 26, "the rest": 1}, "shares_of_the_lowest_empty_state_percent": {"Ge 4p": 81, "F 2p": 5, "Ge 4s": 1, "the rest": 13}}, "ground_state": {"method": "r²SCAN+rVV10", "program": "our DFT code", "energy_above_hull_meV_per_atom": 0, "magnetic_order": "none"}, "run_times": {"this_property": ["Our DFT code, r²SCAN+rVV10 single point with density of states (40 atoms, 60 k-points, 385-point k-mesh for the density of states): 1.7 min on 16 vCPUs (AMD EPYC)."]}}